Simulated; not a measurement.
{"material": "Pnma SrZrO₃(001) on F-43m ZnSe(110)", "family": "junctions of semiconductors and insulators", "design": {"substrate": "ZnSe", "film": "SrZrO3", "fit": 1}, "method": "One abrupt interface between two stoichiometric slabs in vacuum, at 0 K, with the film strained to the substrate. Indices are on the axes of each space group's standard setting. Each crystal was relaxed beforehand in r²SCAN+rVV10 in VASP. The learned potential PET-MAD ranked its faces and endings, and with D3 chose the arrangement, and but for magnetic metals and some other magnets set the film's thinning and inner displacements and each slab's far face, which DFT holds as they are. r²SCAN+rVV10 in our DFT code (PAW, 480 eV, dipole correction) relaxed up to 6 Å on each side of the interface, and the same atoms of each slab alone, for up to three pairs of endings. The values are those of the pair with the highest work of separation less the cost of its two cuts, which is the potential's less what the bare slabs gain in DFT. Band edges are those of the unstrained bulk crystals in HSE06, plus any spin–orbit shift from r²SCAN in VASP, lined up by the atoms' potentials in each slab's middle, and followed to the interface along any field there.", "check_against_measurements": {"summary": "The valence offsets were compared with published measurements on 103 pairs, whatever face was measured, and the conduction offsets on 40, many of them derived from measured gaps. They were 0.91 and 0.93 eV off (root mean square). Half of the valence offsets were within 0.38 eV, but 19 missed by over 1 eV, and the worst by 3.9 eV. Sorted afterwards, those with a face that is said to be made neutral by a partly filled plane, or with a warning of a field, did no better than predicting no change, and those with a gap of over 6 eV were about 1.2 eV off. The work and the dipole are unchecked. About a fifth of the library was added after this comparison: most of its magnets, ordered alloys and semimetals, every crystal of over 24 atoms, and those with Pr, Nd or a noble gas.", "properties": {"valence offset": {"bar": "missed, with a mean error in a change of 0.92 eV, against a bar of 0.35 and 1.76 for predicting no change", "least_change_taken_as_resolved": "0.95 eV"}, "conduction offset": {"bar": "missed, with a mean error in a change of 0.70 eV, against a bar of 0.35 and 1.42 for predicting no change", "least_change_taken_as_resolved": "0.95 eV"}}}, "known_limit": "Our DFT code often warns that a k-mesh, which is shifted off Γ, lacks the crystal's symmetry. For 107 bulk crystals with that warning, the HSE06 gaps were within 0.1 eV of VASP's. Its effect on the slabs is untested.", "warnings": ["Nothing tests how far the two crystals would react in time, or whether this interface could be grown. Other faces, endings or oxygen contents can give very different values."], "substrate": {"formula": "ZnSe", "space_group": "F-43m", "lattice_lengths_A": [5.645, 5.645, 5.645], "face": "(110)", "cells_in_the_ending": 1, "outer_planes_before_relaxing": "ZnSe, ZnSe at 2.0 Å", "on_the_relaxed_bare_face": "each element's outermost atom lies at a depth of 0.0 Å for Se and 0.6 Å for Zn", "hse06_gap_eV": 2.34, "r2scan_rvv10_gap_without_spin_orbit_coupling_eV": 1.87, "spin_orbit_coupling_included": true, "bare_ionisation_energy_eV": 6.18, "bare_electron_affinity_eV": 3.84}, "film": {"formula": "SrZrO3", "space_group": "Pnma", "lattice_lengths_A": [5.826, 8.203, 5.782], "face": "(001)", "cells_in_the_ending": 1, "outer_planes_before_relaxing": "O₂, O at 0.8 Å, Sr₂Zr₂ at 1.2 Å, O at 1.6 Å", "on_the_relaxed_bare_face": "each element's outermost atom lies at a depth of 0.0 Å for O, 0.9 Å for Sr and 0.9 Å for Zr", "note": "The lattice lengths are the unstrained crystal's, and the bare levels the strained film's.", "hse06_gap_eV": 5.3, "r2scan_rvv10_gap_without_spin_orbit_coupling_eV": 4.28, "spin_orbit_coupling_included": true, "bare_ionisation_energy_eV": 7.39, "bare_electron_affinity_eV": 2.09}, "fit": "1 cell of SrZrO₃(001) on 2 of ZnSe(110), with [100] along [001], in 45.1 Å² and 110 atoms; the film is strained by −2.7% and −3.1% in the plane and +2.3% along its normal", "values": {"valence_offset_eV": -2.38, "conduction_offset_eV": 0.58, "work_of_separation_J_per_m2": 1.05, "shortest_distance_across_A": 1.95, "interface_dipole_eV": -1.16, "alignment": "straddling (type I), with the lower conduction edge in ZnSe and the higher valence edge in ZnSe"}, "standard_errors": {}, "definitions": {"valence_offset_eV": "The film's valence edge less the substrate's.", "conduction_offset_eV": "The film's conduction edge less the substrate's.", "work_of_separation_J_per_m2": "The energy to part the interface into two relaxed slabs, with the film still strained.", "shortest_distance_across_A": "The shortest distance between an atom of the substrate and one of the film.", "interface_dipole_eV": "How far joining raises the film's levels against the substrate's, from where a common vacuum level puts them."}, "search": ["the learned potential PET-MAD, with D3's dispersion, relaxed 32 placings of 2 pairs of endings, and has a work of separation of 1.08 J/m² for this one", "ZnSe ends, before relaxing and in one cell of its face, in ZnSe, ZnSe at 2.0 Å", "SrZrO₃ ends, before relaxing and in one cell of its face, in O₂, O at 0.8 Å, Sr₂Zr₂ at 1.2 Å, O at 1.6 Å"], "other_endings": ["in the same DFT with SrZrO₃ ending in O, O at 0.4 Å, O at 1.2 Å, Sr₂Zr₂ at 1.7 Å (the cut goes through a plane of O₂, and leaves it partly filled, with O), which ranks 0.47 J/m² behind: valence offset −2.43 eV, conduction offset +0.53 eV, dipole −1.08 eV and work of separation 0.75 J/m², with a bare ionisation energy of 7.53 eV for SrZrO₃ and O–Zn nearest across (its joined cell's furthest atom, of O, moved 0.81 Å)"], "bonding": "shortest distance across 1.95 Å (O–Zn, the film's atom first); contacts within 1.17 times their covalent radii and 0.7 Å of both atoms' shortest: O–Zn 4.4 per nm² at 1.95–1.96 Å, Sr–Se 4.4 per nm² at 3.10–3.21 Å", "structure": {"cell_A": [[0.0, 5.645, 0.0], [-7.983, 0.0, 0.0], [0.0, 0.0, 53.76]], "symbols": "Zn Se Zn Se Zn Se Zn Se Zn Se Zn Se Zn Se Zn Se Zn Se Zn Se Zn Se Zn Se Zn Se Zn Se Zn Se Zn Se Zn Se Zn Se Zn Se Zn Se O O O Sr Zr Zr Sr O O O O O O Sr Zr Zr Sr O O O O O O Sr Zr Zr Sr O O O O O O Sr Zr Zr Sr O O O O O O Sr Zr Zr Sr O O O O O O Sr Zr Zr Sr O O O O O O Sr Zr Zr Sr O O O", "substrate_atoms": 40, "positions_from_the_learned_potential_A": [[-2.0, 3.24, 7.75], [-0.0, 4.36, 7.12], [-3.99, 5.63, 9.19], [-2.0, 1.41, 9.29], [-1.99, 2.83, 11.28], [-3.99, 4.25, 11.24], [-3.99, 0.0, 13.25], [-2.0, 1.41, 13.25], [-2.0, 2.82, 15.25], [-3.99, 4.23, 15.25], [-3.99, 0.0, 17.25], [-2.0, 1.41, 17.25], [-2.0, 2.82, 19.24], [-3.99, 4.23, 19.24], [-3.99, 0.01, 21.22], [-1.99, 1.41, 21.24], [-1.99, 2.82, 23.22], [-3.99, 4.22, 23.2], [-3.87, 0.03, 25.11], [-1.98, 1.59, 25.3], [-5.99, 3.24, 7.75], [-3.99, 4.36, 7.12], [-7.98, 5.63, 9.19], [-5.99, 1.41, 9.29], [-5.99, 2.83, 11.28], [-7.98, 4.25, 11.24], [0.0, 0.0, 13.25], [-5.99, 1.41, 13.25], [-5.99, 2.82, 15.25], [0.0, 4.23, 15.25], [0.0, 0.0, 17.25], [-5.99, 1.41, 17.25], [-5.99, 2.82, 19.24], [0.0, 4.23, 19.24], [-7.98, 0.01, 21.22], [-5.98, 1.42, 21.24], [-5.98, 2.79, 23.27], [-7.98, 4.22, 23.19], [-0.08, 0.02, 25.11], [-5.97, 1.41, 25.27], [-3.93, 2.49, 46.64], [-7.83, 2.49, 46.64], [-1.89, 0.31, 46.26], [-5.88, 3.55, 45.71], [-7.94, 0.81, 45.71], [-3.83, 0.8, 45.71], [-1.89, 3.52, 45.8], [-5.88, 0.39, 45.73], [-3.68, 4.66, 44.4], [-0.1, 4.66, 44.4], [-3.58, 1.73, 43.97], [-0.21, 1.73, 43.97], [-5.88, 3.21, 43.24], [-1.89, 0.45, 42.72], [-7.87, 3.43, 42.77], [-3.9, 3.43, 42.76], [-5.89, 0.69, 42.77], [-1.89, 3.48, 42.3], [-4.22, 5.01, 41.46], [-7.55, 5.0, 41.45], [-4.23, 2.18, 41.08], [-7.54, 2.17, 41.09], [-1.9, 0.67, 40.28], [-5.89, 3.54, 39.81], [-7.88, 0.58, 39.79], [-3.89, 0.58, 39.79], [-1.89, 3.27, 39.78], [-5.89, 0.48, 39.31], [-3.56, 4.62, 38.5], [-0.24, 4.64, 38.49], [-3.56, 1.8, 38.13], [-0.24, 1.81, 38.14], [-5.89, 3.31, 37.32], [-1.89, 0.45, 36.85], [-7.88, 3.4, 36.84], [-3.89, 3.4, 36.84], [-5.89, 0.71, 36.82], [-1.9, 3.49, 36.35], [-4.22, 5.01, 35.55], [-7.55, 5.0, 35.54], [-4.23, 2.18, 35.17], [-7.54, 2.17, 35.18], [-1.9, 0.67, 34.36], [-5.89, 3.54, 33.9], [-7.88, 0.58, 33.88], [-3.89, 0.58, 33.88], [-1.89, 3.27, 33.86], [-5.89, 0.48, 33.39], [-3.56, 4.62, 32.59], [-0.24, 4.64, 32.58], [-3.66, 1.85, 32.22], [-0.13, 1.86, 32.23], [-5.89, 3.43, 31.32], [-1.89, 0.51, 31.06], [-7.89, 3.43, 30.87], [-3.88, 3.43, 30.87], [-5.88, 0.69, 30.97], [-1.89, 3.31, 30.47], [-3.89, 5.28, 29.91], [-7.88, 5.29, 29.91], [-4.21, 2.52, 28.99], [-7.57, 2.53, 28.99], [-1.89, 0.91, 28.5], [-5.89, 3.62, 27.44], [-7.87, 0.62, 28.19], [-3.89, 0.62, 28.19], [-1.9, 3.45, 27.91], [-5.88, 0.31, 28.3], [-3.75, 4.76, 26.85], [-0.08, 4.76, 26.85]], "relaxed_positions_A": [[-2.0, 3.24, 7.75], [-0.0, 4.36, 7.12], [-3.99, 5.63, 9.19], [-2.0, 1.41, 9.29], [-1.99, 2.83, 11.28], [-3.99, 4.25, 11.24], [-3.99, 0.0, 13.25], [-2.0, 1.41, 13.25], [-2.0, 2.82, 15.25], [-3.99, 4.23, 15.25], [-3.99, 0.0, 17.25], [-2.0, 1.41, 17.25], [-2.0, 2.82, 19.24], [-3.99, 4.23, 19.24], [-3.99, 0.01, 21.22], [-1.99, 1.41, 21.23], [-1.99, 2.82, 23.23], [-3.99, 4.22, 23.2], [-3.86, 0.02, 25.12], [-1.97, 1.58, 25.3], [-5.99, 3.24, 7.75], [-3.99, 4.36, 7.12], [-7.98, 5.63, 9.19], [-5.99, 1.41, 9.29], [-5.99, 2.83, 11.28], [-7.98, 4.25, 11.24], [0.0, 0.0, 13.25], [-5.99, 1.41, 13.25], [-5.99, 2.82, 15.25], [0.0, 4.23, 15.25], [0.0, 0.0, 17.25], [-5.99, 1.41, 17.25], [-5.99, 2.82, 19.24], [0.0, 4.23, 19.24], [-7.97, 0.01, 21.22], [-5.98, 1.42, 21.24], [-5.98, 2.79, 23.27], [-7.97, 4.22, 23.2], [-0.08, 0.02, 25.12], [-5.96, 1.4, 25.26], [-3.94, 2.48, 46.65], [-7.84, 2.49, 46.66], [-1.9, 0.3, 46.27], [-5.89, 3.54, 45.72], [-7.95, 0.8, 45.72], [-3.83, 0.8, 45.72], [-1.9, 3.52, 45.82], [-5.89, 0.39, 45.74], [-3.69, 4.66, 44.41], [-0.1, 4.66, 44.41], [-3.59, 1.72, 43.98], [-0.22, 1.72, 43.99], [-5.89, 3.2, 43.26], [-1.9, 0.44, 42.73], [-7.88, 3.43, 42.78], [-3.9, 3.43, 42.78], [-5.89, 0.69, 42.78], [-1.9, 3.48, 42.31], [-4.23, 5.0, 41.47], [-7.55, 4.99, 41.46], [-4.23, 2.18, 41.1], [-7.55, 2.17, 41.11], [-1.9, 0.67, 40.29], [-5.89, 3.53, 39.82], [-7.89, 0.57, 39.81], [-3.9, 0.58, 39.81], [-1.9, 3.27, 39.79], [-5.89, 0.48, 39.32], [-3.56, 4.62, 38.51], [-0.24, 4.63, 38.5], [-3.57, 1.8, 38.14], [-0.24, 1.81, 38.15], [-5.89, 3.31, 37.33], [-1.9, 0.45, 36.87], [-7.89, 3.4, 36.85], [-3.9, 3.4, 36.85], [-5.89, 0.71, 36.83], [-1.9, 3.49, 36.36], [-4.23, 5.0, 35.56], [-7.55, 4.99, 35.55], [-4.23, 2.18, 35.18], [-7.55, 2.17, 35.19], [-1.9, 0.67, 34.38], [-5.89, 3.53, 33.91], [-7.89, 0.57, 33.89], [-3.9, 0.58, 33.89], [-1.9, 3.27, 33.88], [-5.89, 0.48, 33.41], [-3.56, 4.62, 32.6], [-0.24, 4.63, 32.59], [-3.66, 1.85, 32.23], [-0.13, 1.86, 32.24], [-5.89, 3.42, 31.32], [-1.9, 0.5, 31.09], [-7.89, 3.43, 30.88], [-3.89, 3.43, 30.88], [-5.89, 0.68, 30.99], [-1.9, 3.3, 30.48], [-3.9, 5.28, 29.94], [-7.88, 5.28, 29.93], [-4.21, 2.53, 28.98], [-7.58, 2.53, 28.98], [-1.9, 0.89, 28.52], [-5.9, 3.62, 27.44], [-7.88, 0.62, 28.21], [-3.9, 0.62, 28.22], [-1.91, 3.46, 27.91], [-5.89, 0.32, 28.32], [-3.75, 4.77, 26.85], [-0.08, 4.77, 26.86]], "largest_force_eV_per_A": 0.075}, "notes_on_the_results": {"warnings": ["In the slab of SrZrO₃, the elements' potentials have shifted from the bulk's by amounts that differ by 0.29 eV, and their mean places its edges."]}, "run_times": ["structure search with the learned potential PET-MAD and D3 (110 atoms): 218 s on 16 vCPUs (Intel Xeon).", "r²SCAN+rVV10 potentials and edges of a bulk crystal in our DFT code, 2 runs (2 to 20 atoms): 5 to 7 s each on 16 vCPUs (AMD EPYC, Intel Xeon).", "HSE06 band edges of a bulk crystal in our DFT code (2 atoms): 6 s on 16 vCPUs (AMD EPYC).", "HSE06 band edges of a bulk crystal in our DFT code (20 atoms): 8 s on 60 vCPUs (AMD EPYC).", "r²SCAN+rVV10 relaxation of a slab in our DFT code, 5 runs (40 to 110 atoms): 28 to 287 s each on 16 vCPUs (AMD EPYC).", "r²SCAN+rVV10 single point of a slab in our DFT code, 5 runs (40 to 110 atoms): 38 to 242 s each on 16 vCPUs (AMD EPYC)."]}